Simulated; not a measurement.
{"material": "Fm-3m HfC(100) on R-3m NaTmS₂(0001)", "family": "metals on semiconductors and insulators", "design": {"substrate": "NaTmS2", "film": "HfC", "fit": 1}, "method": "One abrupt interface between two stoichiometric slabs in vacuum, at 0 K, with the film strained to the substrate. Indices are on the axes of each space group's standard setting. Each crystal was relaxed beforehand in r²SCAN+rVV10 in VASP. The learned potential PET-MAD ranked its faces and endings, and with D3 chose the arrangement, and but for magnetic metals and some other magnets set the film's thinning and inner displacements and each slab's far face, which DFT holds as they are. r²SCAN+rVV10 in our DFT code (PAW, 480 eV, dipole correction) relaxed up to 6 Å on each side of the interface, and the same atoms of each slab alone, for up to three pairs of endings. The values are those of the pair with the highest work of separation less the cost of its two cuts, which is the potential's less what the bare slabs gain in DFT. Band edges are those of the unstrained bulk crystals in HSE06, plus any spin–orbit shift from r²SCAN in VASP, lined up by the atoms' potentials in each slab's middle, and followed to the interface along any field there.", "check_against_measurements": {"summary": "The barriers were compared with published measurements on 249 pairs, whatever face was measured and with a pair's two barriers related by its measured gap, and were 0.45 eV off for electrons and 0.53 for holes (root mean square), with the largest misses on wide gaps. Their differences between two substrates under one metal beat predicting none, though for electrons only narrowly without the gaps of over 5 eV, but those between two metals on one substrate didn't: they were 0.44 eV off against 0.38, though 70% of those measured at 0.2 eV or more had the right sign. The works were compared with those of 62 pairs, mostly from liquid drops on ceramics or glass and then raised by 28% (the median by which the solid metals' calculated surface energies exceed their liquids' measured surface tensions), and were 0.76 J/m² too high on average, most of all on nitrides, SiC and diamond, and their differences were worse than predicting none (1.04 against 0.54 J/m²). The dipole is unchecked. Where two metals' barriers were calculated to differ by 0.65 eV or more, the measured difference was typically a third of that, so a ranking of metals is the calculation's, and may not hold in real contacts. The 25 electron barriers that were calculated at 0.6 eV or less, with 1.5 eV or more for holes, were 0.5 eV too low on average. About a fifth of the library was added after this comparison: most of its magnets, ordered alloys and semimetals, every crystal of over 24 atoms, and those with Pr, Nd or a noble gas. Eleven electron barriers with those metals, seven of them Cr's, were then 0.77 eV off, or 0.43 without Cr on BN, which was 2.2 eV too low. Three more were stopped unfinished.", "properties": {"electron barrier": {"bar": "missed, with an error in a change of substrate of 0.63 eV, against a bar of 0.40 and 1.31 for predicting no change", "least_change_taken_as_resolved": "0.65 eV"}, "hole barrier": {"bar": "missed, with an error in a change of substrate of 0.80 eV, against a bar of 0.40 and 1.71 for predicting no change", "least_change_taken_as_resolved": "0.8 eV"}}, "failed": {"a barrier's change between two metals on one substrate": "an error of 0.44 eV, against a bar of 0.40 and 0.38 for predicting no change", "work of separation": "an error in a change of 1.04 J/m², against a bar of 0.45 and 0.54 for predicting no change"}}, "warnings": ["The 4f electrons of Tm are held in the core, as for a trivalent atom, by pslibrary's PAW files with an added f projector that was set by agreement with VASP.", "Nothing tests how far the two crystals would react in time, or whether this interface could be grown. Other faces, endings or oxygen contents can give very different values."], "caution": "Some of these results are doubtful; see the notes after them.", "substrate": {"formula": "NaTmS2", "space_group": "R-3m", "lattice_lengths_A": [3.896, 3.896, 19.649], "face": "(0001)", "cells_in_the_ending": 2, "outer_planes_before_relaxing": "Na, S₂ at 1.8 Å", "on_the_relaxed_bare_face": "each element's outermost atom lies at a depth of 0.0 Å for Na, 1.4 Å for S and 2.9 Å for Tm", "hse06_gap_eV": 3.17, "r2scan_rvv10_gap_without_spin_orbit_coupling_eV": 2.67, "spin_orbit_coupling_included": true, "bare_ionisation_energy_eV": 3.58, "bare_electron_affinity_eV": 0.41}, "film": {"formula": "HfC", "space_group": "Fm-3m", "lattice_lengths_A": [4.632, 4.632, 4.632], "face": "(100)", "cells_in_the_ending": 1, "outer_planes_before_relaxing": "HfC, HfC at 2.3 Å", "on_the_relaxed_bare_face": "each element's outermost atom lies at a depth of 0.0 Å for C and 0.1 Å for Hf", "note": "The lattice lengths are the unstrained crystal's, and the bare levels the strained film's.", "bare_work_function_eV": 4.25}, "fit": "12 cells of HfC(100) on 10 of NaTmS₂(0001), with [01-2] along [5-1-40], in 131.5 Å² and 240 atoms; the film is strained by +3.0% and −0.9% in the plane and −0.2% along its normal", "values": {"electron_barrier_eV": 2.53, "hole_barrier_eV": 0.64, "work_of_separation_J_per_m2": 0.49, "shortest_distance_across_A": 2.5, "interface_dipole_eV": 1.31}, "standard_errors": {}, "definitions": {"electron_barrier_eV": "The substrate's conduction edge less the Fermi level.", "hole_barrier_eV": "The Fermi level less the substrate's valence edge.", "work_of_separation_J_per_m2": "The energy to part the interface into two relaxed slabs, with the film still strained.", "shortest_distance_across_A": "The shortest distance between an atom of the substrate and one of the film.", "interface_dipole_eV": "How far joining raises the film's levels against the substrate's, from where a common vacuum level puts them."}, "search": ["the learned potential PET-MAD, with D3's dispersion, relaxed 32 placings, and has a work of separation of 0.60 J/m² for this one", "NaTmS₂(0001) is made neutral by a partly filled outer plane, and ends, before relaxing and in 2 cells of its face, in Na, S₂ at 1.8 Å", "HfC ends, before relaxing and in one cell of its face, in HfC, HfC at 2.3 Å", "the potential has no spin, and was given Y in place of Tm"], "other_endings": [], "bonding": "shortest distance across 2.50 Å (C–Na, the film's atom first); contacts within 1.17 times their covalent radii and 0.7 Å of both atoms' shortest: C–Na 3.0 per nm² at 2.50–2.64 Å, Hf–Na 3.8 per nm² at 3.03–3.28 Å", "structure": {"cell_A": [[-1.948, -10.122, 0.0], [11.688, -6.748, 0.0], [0.0, 0.0, 44.8]], "symbols": "Na S S Tm Tm S S Na Na S S Tm Tm S S Na Na S S Tm Tm S S Na Na S S Tm Tm S S Na Na S S Tm Tm S S Na Na S S Tm Tm S S Na Na S S Tm Tm S S Na Na S S Tm Tm S S Na Na S S Tm Tm S S Na Na S S Tm Tm S S Na Na S S Tm Tm S S Na Na S S Tm Tm S S Na Na S S Tm Tm S S Na Na S S Tm Tm S S Na Na S S Tm Tm S S Na Hf C Hf C Hf C Hf C Hf C Hf C Hf C Hf C Hf C Hf C Hf C Hf C Hf C Hf C Hf C Hf C Hf C Hf C Hf C Hf C Hf C Hf C Hf C Hf C Hf C Hf C Hf C Hf C Hf C Hf C Hf C Hf C Hf C Hf C Hf C Hf C Hf C Hf C Hf C Hf C Hf C Hf C Hf C Hf C Hf C Hf C Hf C Hf C Hf C Hf C Hf C Hf C Hf C Hf C Hf C Hf C Hf C Hf C Hf C Hf C", "substrate_atoms": 120, "positions_from_the_learned_potential_A": [[5.82, -3.39, 7.08], [3.89, -4.5, 8.51], [7.79, -4.5, 8.46], [5.86, -12.37, 10.0], [5.82, -5.63, 10.04], [3.91, -13.48, 11.55], [3.88, -6.76, 11.56], [7.79, -4.5, 13.34], [3.9, -4.5, 13.34], [5.84, -5.62, 15.12], [5.84, -12.37, 15.12], [7.79, -13.5, 16.61], [5.84, -3.37, 16.61], [5.84, -14.62, 18.1], [3.9, -4.5, 18.1], [5.84, -12.37, 19.89], [5.84, -5.62, 19.89], [5.83, -3.38, 21.68], [7.79, -13.49, 21.64], [3.86, -4.51, 23.24], [5.86, -14.61, 23.21], [5.86, -12.39, 24.76], [5.81, -5.64, 24.72], [5.77, -3.38, 26.08], [1.92, -10.14, 7.08], [-0.0, -11.25, 8.51], [3.89, -11.25, 8.46], [3.91, -8.99, 10.0], [3.87, -2.26, 10.04], [1.96, -10.11, 11.55], [1.93, -3.38, 11.56], [3.9, -11.25, 13.34], [1.95, -1.12, 13.34], [3.9, -2.25, 15.12], [3.9, -9.0, 15.12], [5.84, -10.12, 16.61], [1.95, -10.12, 16.61], [3.9, -11.25, 18.1], [0.0, -11.25, 18.1], [3.9, -9.0, 19.89], [3.9, -2.25, 19.89], [1.96, -10.13, 21.66], [5.85, -10.13, 21.64], [1.93, -1.14, 23.19], [3.92, -11.24, 23.21], [3.96, -8.96, 24.71], [1.93, -12.34, 24.72], [1.99, -9.96, 26.07], [-0.03, -6.76, 7.08], [9.74, -14.62, 8.51], [1.94, -7.87, 8.46], [1.96, -5.62, 10.0], [-0.02, -9.01, 10.04], [0.02, -6.74, 11.55], [11.67, -6.76, 11.56], [1.95, -7.87, 13.34], [9.74, -14.62, 13.34], [-0.0, -9.0, 15.12], [1.95, -5.62, 15.12], [3.9, -6.75, 16.61], [0.0, -6.75, 16.61], [1.95, -7.87, 18.1], [9.74, -14.62, 18.1], [1.95, -5.62, 19.89], [0.0, -9.0, 19.89], [-0.01, -6.75, 21.67], [3.89, -6.73, 21.64], [9.71, -14.63, 23.19], [1.97, -7.86, 23.19], [1.94, -5.66, 24.77], [-0.03, -9.04, 24.69], [-0.15, -6.85, 26.08], [9.71, -10.14, 7.08], [7.79, -11.25, 8.51], [-0.0, -4.5, 8.46], [0.01, -2.24, 10.0], [9.72, -12.38, 10.04], [9.76, -10.11, 11.55], [7.77, -13.51, 11.56], [0.0, -4.5, 13.34], [7.79, -11.25, 13.34], [9.74, -12.37, 15.12], [-0.0, -2.25, 15.12], [1.95, -3.37, 16.61], [9.74, -10.12, 16.61], [0.0, -4.5, 18.1], [7.79, -11.25, 18.1], [0.0, -2.25, 19.89], [9.74, -12.37, 19.89], [9.74, -10.13, 21.68], [1.95, -3.39, 21.65], [7.76, -11.26, 23.21], [0.02, -4.5, 23.23], [0.04, -2.24, 24.75], [9.71, -12.35, 24.73], [9.73, -10.03, 26.07], [7.77, -6.76, 7.08], [5.84, -7.87, 8.51], [9.74, -7.87, 8.46], [7.81, -15.74, 10.0], [7.77, -9.01, 10.04], [7.81, -6.74, 11.55], [5.83, -10.13, 11.56], [9.74, -7.87, 13.34], [5.84, -7.87, 13.34], [7.79, -9.0, 15.12], [9.74, -5.62, 15.12], [11.69, -6.75, 16.61], [7.79, -6.75, 16.61], [9.74, -7.87, 18.1], [5.84, -7.87, 18.1], [9.74, -5.62, 19.89], [7.79, -9.0, 19.89], [7.8, -6.74, 21.66], [-1.94, -10.12, 21.64], [5.83, -7.88, 23.17], [9.77, -7.86, 23.21], [7.82, -15.74, 24.73], [7.77, -9.0, 24.69], [7.74, -6.73, 26.07], [1.58, -6.84, 37.64], [2.23, -9.09, 37.72], [2.24, -9.09, 35.39], [1.58, -6.84, 35.44], [1.58, -6.84, 33.12], [2.23, -9.09, 33.12], [2.24, -9.08, 30.84], [1.59, -6.84, 30.8], [1.62, -6.82, 28.62], [2.23, -9.1, 28.51], [4.51, -8.52, 37.64], [5.16, -10.77, 37.72], [5.16, -10.77, 35.39], [4.5, -8.53, 35.44], [4.51, -8.53, 33.12], [5.16, -10.77, 33.12], [5.16, -10.77, 30.84], [4.5, -8.53, 30.79], [4.51, -8.53, 28.55], [5.15, -10.78, 28.54], [2.88, -11.34, 37.64], [5.48, -3.46, 37.72], [5.48, -3.46, 35.39], [2.88, -11.34, 35.44], [2.88, -11.34, 33.12], [5.48, -3.46, 33.12], [5.48, -3.47, 30.85], [2.88, -11.34, 30.82], [2.89, -11.35, 28.66], [5.48, -3.46, 28.53], [3.21, -4.03, 37.64], [3.86, -6.28, 37.72], [3.86, -6.27, 35.39], [3.21, -4.03, 35.44], [3.21, -4.03, 33.12], [3.86, -6.28, 33.12], [3.86, -6.28, 30.84], [3.2, -4.02, 30.8], [3.19, -4.02, 28.58], [3.86, -6.27, 28.55], [7.43, -10.21, 37.64], [8.08, -12.46, 37.72], [8.08, -12.46, 35.39], [7.43, -10.21, 35.44], [7.43, -10.21, 33.12], [8.08, -12.46, 33.12], [8.07, -12.46, 30.84], [7.42, -10.21, 30.8], [7.41, -10.21, 28.59], [8.08, -12.45, 28.55], [5.8, -13.02, 37.64], [8.4, -5.15, 37.72], [8.4, -5.15, 35.39], [5.8, -13.02, 35.44], [5.81, -13.02, 33.12], [8.4, -5.15, 33.12], [8.4, -5.14, 30.84], [5.81, -13.03, 30.8], [5.84, -13.01, 28.58], [8.39, -5.17, 28.51], [6.13, -5.71, 37.64], [6.78, -7.96, 37.72], [6.78, -7.96, 35.39], [6.13, -5.71, 35.44], [6.13, -5.71, 33.12], [6.78, -7.96, 33.12], [6.77, -7.96, 30.84], [6.13, -5.71, 30.81], [6.11, -5.72, 28.62], [6.79, -7.95, 28.51], [10.35, -11.9, 37.64], [-0.69, -7.4, 37.72], [-0.69, -7.4, 35.39], [10.35, -11.9, 35.44], [10.35, -11.9, 33.12], [-0.69, -7.4, 33.12], [-0.69, -7.4, 30.84], [10.35, -11.9, 30.81], [10.34, -11.91, 28.64], [-0.69, -7.39, 28.52], [8.73, -14.71, 37.64], [11.32, -6.84, 37.72], [11.33, -6.84, 35.39], [8.73, -14.71, 35.44], [8.73, -14.71, 33.12], [11.32, -6.84, 33.12], [11.33, -6.84, 30.84], [8.72, -14.71, 30.79], [8.71, -14.71, 28.56], [11.32, -6.84, 28.55], [9.05, -7.4, 37.64], [9.7, -9.65, 37.72], [9.7, -9.65, 35.39], [9.05, -7.4, 35.44], [9.05, -7.4, 33.12], [9.7, -9.65, 33.12], [9.71, -9.65, 30.84], [9.05, -7.4, 30.82], [9.08, -7.4, 28.66], [9.7, -9.65, 28.52], [-0.04, -9.65, 37.64], [2.56, -1.78, 37.72], [2.56, -1.78, 35.39], [-0.04, -9.65, 35.44], [-0.04, -9.65, 33.12], [2.56, -1.78, 33.12], [2.55, -1.78, 30.84], [-0.04, -9.64, 30.8], [-0.06, -9.65, 28.6], [2.56, -1.76, 28.54], [0.29, -2.34, 37.64], [0.94, -4.59, 37.72], [0.94, -4.59, 35.39], [0.28, -2.34, 35.44], [0.29, -2.34, 33.12], [0.94, -4.59, 33.12], [0.94, -4.58, 30.84], [0.29, -2.34, 30.79], [0.3, -2.33, 28.56], [0.93, -4.59, 28.54]], "relaxed_positions_A": [[5.82, -3.39, 7.08], [3.89, -4.5, 8.51], [7.79, -4.5, 8.46], [5.86, -12.37, 10.0], [5.82, -5.63, 10.04], [3.91, -13.48, 11.55], [3.88, -6.76, 11.56], [7.79, -4.5, 13.34], [3.9, -4.5, 13.34], [5.84, -5.62, 15.12], [5.84, -12.37, 15.12], [7.79, -13.5, 16.61], [5.84, -3.37, 16.61], [5.84, -14.62, 18.1], [3.9, -4.5, 18.1], [5.84, -12.37, 19.89], [5.84, -5.62, 19.89], [5.83, -3.38, 21.72], [7.79, -13.49, 21.68], [3.85, -4.51, 23.21], [5.86, -14.61, 23.19], [5.85, -12.38, 24.71], [5.8, -5.64, 24.68], [5.77, -3.38, 26.0], [1.92, -10.14, 7.08], [-0.0, -11.25, 8.51], [3.89, -11.25, 8.46], [3.91, -8.99, 10.0], [3.87, -2.26, 10.04], [1.96, -10.11, 11.55], [1.93, -3.38, 11.56], [3.9, -11.25, 13.34], [1.95, -1.12, 13.34], [3.9, -2.25, 15.12], [3.9, -9.0, 15.12], [5.84, -10.12, 16.61], [1.95, -10.12, 16.61], [3.9, -11.25, 18.1], [0.0, -11.25, 18.1], [3.9, -9.0, 19.89], [3.9, -2.25, 19.89], [1.95, -10.12, 21.7], [5.85, -10.13, 21.68], [1.93, -1.14, 23.17], [3.92, -11.23, 23.19], [3.95, -8.96, 24.67], [1.92, -12.34, 24.67], [1.98, -9.97, 25.99], [-0.03, -6.76, 7.08], [9.74, -14.62, 8.51], [1.94, -7.87, 8.46], [1.96, -5.62, 10.0], [-0.02, -9.01, 10.04], [0.02, -6.74, 11.55], [11.67, -6.76, 11.56], [1.95, -7.87, 13.34], [9.74, -14.62, 13.34], [0.0, -9.0, 15.12], [1.95, -5.62, 15.12], [3.9, -6.75, 16.61], [0.0, -6.75, 16.61], [1.95, -7.87, 18.1], [9.74, -14.62, 18.1], [1.95, -5.62, 19.89], [0.0, -9.0, 19.89], [-0.01, -6.75, 21.7], [3.89, -6.73, 21.68], [9.7, -14.63, 23.18], [1.97, -7.86, 23.17], [1.94, -5.65, 24.7], [-0.04, -9.03, 24.65], [-0.13, -6.82, 26.0], [9.71, -10.14, 7.08], [7.79, -11.25, 8.51], [-0.0, -4.5, 8.46], [0.01, -2.24, 10.0], [9.72, -12.38, 10.04], [9.76, -10.11, 11.55], [7.77, -13.51, 11.56], [0.0, -4.5, 13.34], [7.79, -11.25, 13.34], [9.74, -12.37, 15.12], [0.0, -2.25, 15.12], [1.95, -3.37, 16.61], [9.74, -10.12, 16.61], [0.0, -4.5, 18.1], [7.79, -11.25, 18.1], [0.0, -2.25, 19.89], [9.74, -12.37, 19.89], [9.74, -10.13, 21.71], [1.95, -3.38, 21.69], [7.76, -11.26, 23.19], [0.02, -4.49, 23.2], [0.04, -2.23, 24.7], [9.7, -12.35, 24.68], [9.73, -10.03, 25.99], [7.77, -6.76, 7.08], [5.84, -7.87, 8.51], [9.74, -7.87, 8.46], [7.81, -15.74, 10.0], [7.77, -9.01, 10.04], [7.81, -6.74, 11.55], [5.83, -10.13, 11.56], [9.74, -7.87, 13.34], [5.84, -7.87, 13.34], [7.79, -9.0, 15.12], [9.74, -5.62, 15.12], [11.69, -6.75, 16.61], [7.79, -6.75, 16.61], [9.74, -7.87, 18.1], [5.84, -7.87, 18.1], [9.74, -5.62, 19.89], [7.79, -9.0, 19.89], [7.79, -6.74, 21.7], [-1.94, -10.12, 21.67], [5.82, -7.88, 23.16], [9.77, -7.86, 23.18], [7.81, -15.74, 24.67], [7.76, -9.0, 24.65], [7.75, -6.73, 25.98], [1.59, -6.84, 37.61], [2.24, -9.09, 37.69], [2.24, -9.09, 35.36], [1.59, -6.84, 35.41], [1.59, -6.84, 33.09], [2.24, -9.09, 33.09], [2.24, -9.09, 30.8], [1.59, -6.85, 30.78], [1.61, -6.83, 28.58], [2.23, -9.1, 28.46], [4.51, -8.53, 37.61], [5.16, -10.78, 37.69], [5.16, -10.77, 35.36], [4.51, -8.53, 35.41], [4.51, -8.53, 33.09], [5.16, -10.78, 33.09], [5.17, -10.77, 30.8], [4.51, -8.53, 30.76], [4.51, -8.53, 28.5], [5.16, -10.78, 28.51], [2.89, -11.34, 37.61], [5.49, -3.47, 37.69], [5.49, -3.46, 35.36], [2.89, -11.34, 35.41], [2.89, -11.34, 33.09], [5.49, -3.46, 33.09], [5.49, -3.47, 30.8], [2.89, -11.34, 30.79], [2.89, -11.35, 28.61], [5.48, -3.46, 28.48], [3.21, -4.03, 37.61], [3.86, -6.28, 37.69], [3.86, -6.28, 35.36], [3.21, -4.03, 35.41], [3.21, -4.03, 33.09], [3.86, -6.28, 33.09], [3.87, -6.28, 30.8], [3.21, -4.02, 30.77], [3.2, -4.03, 28.53], [3.86, -6.27, 28.52], [7.43, -10.21, 37.61], [8.08, -12.46, 37.69], [8.08, -12.46, 35.36], [7.43, -10.21, 35.41], [7.43, -10.21, 33.09], [8.08, -12.46, 33.09], [8.08, -12.47, 30.79], [7.43, -10.21, 30.77], [7.43, -10.21, 28.54], [8.08, -12.46, 28.51], [5.81, -13.02, 37.61], [8.41, -5.15, 37.69], [8.41, -5.15, 35.36], [5.81, -13.03, 35.41], [5.81, -13.03, 33.09], [8.41, -5.15, 33.09], [8.41, -5.14, 30.8], [5.81, -13.03, 30.77], [5.83, -13.01, 28.54], [8.4, -5.17, 28.48], [6.13, -5.71, 37.61], [6.78, -7.96, 37.69], [6.79, -7.96, 35.36], [6.13, -5.72, 35.41], [6.14, -5.72, 33.09], [6.78, -7.96, 33.09], [6.78, -7.97, 30.8], [6.13, -5.71, 30.78], [6.12, -5.72, 28.57], [6.79, -7.95, 28.48], [10.36, -11.9, 37.61], [-0.68, -7.4, 37.69], [-0.68, -7.4, 35.36], [10.35, -11.9, 35.41], [10.36, -11.9, 33.09], [-0.68, -7.4, 33.09], [-0.69, -7.41, 30.8], [10.35, -11.9, 30.78], [10.35, -11.91, 28.59], [-0.68, -7.39, 28.47], [8.73, -14.71, 37.61], [11.33, -6.84, 37.69], [11.33, -6.84, 35.36], [8.73, -14.71, 35.41], [8.73, -14.71, 33.09], [11.33, -6.84, 33.09], [11.34, -6.84, 30.8], [8.73, -14.71, 30.76], [8.72, -14.72, 28.51], [11.33, -6.84, 28.52], [9.06, -7.4, 37.61], [9.71, -9.65, 37.69], [9.71, -9.65, 35.36], [9.06, -7.4, 35.41], [9.06, -7.4, 33.09], [9.71, -9.65, 33.09], [9.71, -9.65, 30.8], [9.06, -7.41, 30.79], [9.08, -7.41, 28.62], [9.7, -9.66, 28.47], [-0.03, -9.65, 37.61], [2.56, -1.78, 37.69], [2.57, -1.78, 35.36], [-0.04, -9.65, 35.41], [-0.03, -9.65, 33.09], [2.56, -1.78, 33.09], [2.56, -1.78, 30.8], [-0.04, -9.65, 30.77], [-0.04, -9.65, 28.55], [2.56, -1.77, 28.5], [0.29, -2.34, 37.61], [0.94, -4.59, 37.69], [0.94, -4.59, 35.36], [0.29, -2.34, 35.41], [0.29, -2.34, 33.09], [0.94, -4.59, 33.09], [0.94, -4.58, 30.8], [0.29, -2.34, 30.77], [0.3, -2.34, 28.51], [0.93, -4.6, 28.5]], "largest_force_eV_per_A": 0.017}, "notes_on_the_results": {"known_limit": "Against measurements of liquid metals on crystals with a gap, this method's works of separation did worse than predicting no change. They are those of ideal, clean faces, and can be many times the measured ones, above all on diamond, SiC and nitrides. Where our DFT code holds a lanthanide's 4f shell in the core, it uses pslibrary's PAW files with an added f projector. That projector was set by agreement with VASP, so a repeat in VASP isn't wholly independent. ", "warnings": ["NaTmS₂'s bare levels, and so the dipole, are those of its partly filled plane, and may be far from a real surface's. So may the line-up, where the crystals hardly bond."]}, "run_times": ["structure search with the learned potential PET-MAD and D3 (240 atoms): 216 s on 16 vCPUs (AMD EPYC).", "r²SCAN+rVV10 potentials and edges of a bulk crystal in our DFT code (4 atoms): 8 s on 16 vCPUs (Intel Xeon).", "HSE06 band edges of a bulk crystal in our DFT code (4 atoms): 19 s on 16 vCPUs (AMD EPYC).", "r²SCAN+rVV10 relaxation of a slab in our DFT code, 3 runs (120 to 240 atoms): 154 to 903 s each on 16 vCPUs (Intel Xeon).", "r²SCAN+rVV10 single point of a slab in our DFT code (240 atoms): 529 s on 60 vCPUs (AMD EPYC).", "r²SCAN+rVV10 single point of a slab in our DFT code, 2 runs (120 atoms): 165 to 291 s each on 16 vCPUs (Intel Xeon)."]}